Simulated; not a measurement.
{"property": "wetting of a surface by a metal: the energies of its first pseudomorphic layers", "metal": "Al", "substrate": "Zr(0001)", "series": ["Whole layers on Zr(0001), by the metal", "Whole layers of Al, by the substrate"], "slab": "The slab was cut from the bulk crystal, and its lowest 2 atoms are held. Its cell has 8 atoms.", "method": "Plane-wave PAW DFT, with a dipole correction, a 15×15 k-mesh and 0.15 eV of Gaussian smearing, from which the energies are extrapolated to none. r²SCAN+rVV10 (cutoff 450 eV) chose the structures. PBEsol (420 eV), rev-vdW-DF2 (420 eV) and RPBE (420 eV) relaxed those again wherever they give a value, with no wider search. Each of these has its own lattice constant, with r²SCAN+rVV10's c/a. In the DFT code each final energy had a search for lower electronic states with collinear spins, which doesn't try every magnetic order. There is no spin–orbit, zero-point or thermal term, and no vibrations were calculated. The free atom is in each method's lowest state, which needn't be the real atom's.", "search": "Each layer has one atom in the face's smallest cell. It was relaxed from each deep hollow of the best stack so far. Each method then relaxed the best again from a shifted start with no symmetry, while the other places may be saddles. The buried layer began as the first, with its atom and the substrate's top one swapped. The face's smallest cell allows nothing with a longer period, such as a slightly denser or looser layer, a dislocation, a ripple, or an alloy or antiferromagnetic order within a layer, any of which could lie lower. The clean face is unreconstructed too, which favours wetting where the real one reconstructs.", "definitions": "A layer's energy is the best stack's with it less the best without it, for each atom, over the unstrained bulk metal. If the first is negative, a whole layer is lower than large islands on this bare surface, so the metal wets it in equilibrium. If it's positive, this pseudomorphic layer alone doesn't wet.", "known_errors": "This method missed our own mark against measurements. In r²SCAN+rVV10 the first layer's sign gave the observed growth in 29 of 35 pairs, and wrongly said 'wets' in 1 and 'does not wet' in 5, while guessing that metals alone are wetted gets 29. Most of the latter misses are cobalt's. Real growth needn't be in equilibrium, and no nitride or carbide was among those pairs. On twelve of their own faces, metals' layers, which should be zero, were within 0.04 eV of it (about 1% of their cohesive energies). The smallest cell can hold a layer that isn't stable. Growing a stack layer by layer can miss a lower one. ", "doubts": ["Some of these results are doubtful; see the notes after them."], "layers'_energies_over_the_bulk_metal_eV": {"layer 1": {"r²SCAN+rVV10": -0.42, "PBEsol": -0.44, "rev-vdW-DF2": -0.48, "RPBE": -0.4}, "layer 2": {"r²SCAN+rVV10": 0.16, "PBEsol": 0.08, "rev-vdW-DF2": 0.04, "RPBE": 0.08}, "layer 3": {"r²SCAN+rVV10": 0.09, "PBEsol": 0.03, "rev-vdW-DF2": 0.01, "RPBE": 0.04}}, "agreement_on_the_sign": {"layer 1": "all 4 methods agree", "layer 2": "too close to tell, as a value is within 0.04 eV of zero", "layer 3": "too close to tell, as a value is within 0.04 eV of zero"}, "first_layer's_change_of_the_surface_energy_J_per_m2": {"r²SCAN+rVV10": -0.75, "PBEsol": -0.8, "rev-vdW-DF2": -0.86, "RPBE": -0.69}, "first_layer's_binding_against_free_atoms_eV": {"r²SCAN+rVV10": 4.16, "PBEsol": 4.25, "rev-vdW-DF2": 3.82, "RPBE": 3.55}, "first_layer_buried_under_the_substrate's_top_layer_over_lying_on_it_eV": {"r²SCAN+rVV10": 0.1, "PBEsol": 0.09, "rev-vdW-DF2": 0.12, "RPBE": 0.06}, "free_atom's_unpaired_electrons": {"r²SCAN+rVV10": 1.0, "PBEsol": 1.0, "rev-vdW-DF2": 1.0, "RPBE": 1.0}, "bulk_metal_cohesive_energy_eV": {"r²SCAN+rVV10": 3.74, "PBEsol": 3.81, "rev-vdW-DF2": 3.35, "RPBE": 3.16}, "in_r²SCAN+rVV10": {"surface_cell_ang": [[3.234, 0.0], [1.617, 2.8]], "bulk_metal": "fcc, with a = 3.990 Å", "principal_strains_of_the_layers_percent": {"against its own fcc (111)": [14.6, 14.6]}, "clean_slab": {"work_function_eV": 4.08}, "with 1 layer": {"neighbours_beneath_from_the_first_layer_up": ["3 Zr at 2.98 Å"], "top_layer's_other_places_over_this_one_eV": {"3 Zr at 2.98 Å, and straight above Zr at a depth of 4.86 Å": 0.02}, "Hirshfeld_moments_from_the_first_layer_up_muB": [0.0], "work_function_eV": 4.49, "atoms_ang": ["Zr 0.000 0.000 2.000", "Zr 3.234 1.867 4.569", "Zr 0.007 0.001 7.165", "Zr 3.247 1.868 9.743", "Zr 0.017 0.002 12.300", "Zr 3.254 1.870 14.864", "Zr 0.023 0.004 17.462", "Zr 3.258 1.871 19.987", "Al 6.492 3.738 22.309"]}, "with 2 layers": {"neighbours_beneath_from_the_first_layer_up": ["3 Zr at 2.99 Å", "3 Al at 2.85 Å, and straight above Zr at a depth of 4.48 Å"], "top_layer's_other_places_over_this_one_eV": {"3 Al at 2.88 Å, and straight above Zr at a depth of 7.07 Å": 0.08}, "Hirshfeld_moments_from_the_first_layer_up_muB": [0.0, 0.0], "work_function_eV": 4.59, "atoms_ang": ["Zr 0.000 0.000 2.000", "Zr 3.234 1.867 4.569", "Zr -0.005 -0.001 7.166", "Zr 3.224 1.866 9.745", "Zr -0.012 -0.001 12.300", "Zr 3.219 1.865 14.870", "Zr -0.017 -0.002 17.467", "Zr 3.216 1.865 19.983", "Al 6.450 3.732 22.317", "Al 8.067 4.665 24.468"]}, "with 3 layers": {"neighbours_beneath_from_the_first_layer_up": ["3 Zr at 2.99 Å", "3 Al at 2.78 Å, and straight above Zr at a depth of 4.39 Å", "3 Al at 2.81 Å, and straight above Zr at a depth of 9.02 Å"], "top_layer's_other_places_over_this_one_eV": {"3 Al at 2.81 Å, and straight above Al at a depth of 4.16 Å": 0.03}, "Hirshfeld_moments_from_the_first_layer_up_muB": [0.0, 0.0, 0.0], "work_function_eV": 4.46, "atoms_ang": ["Zr 0.000 0.000 2.000", "Zr 3.234 1.867 4.569", "Zr 0.006 -0.006 7.169", "Zr 3.245 1.856 9.747", "Zr 0.014 -0.015 12.300", "Zr 3.251 1.848 14.878", "Zr 0.020 -0.021 17.462", "Zr 3.253 1.845 19.984", "Al 6.486 3.712 22.313", "Al 8.103 4.645 24.374", "Al 9.720 5.579 26.481"]}, "with the buried layer": {"top_atoms_ang": ["Zr 3.236 1.866 14.881", "Zr 0.003 -0.001 17.429", "Al 3.236 1.866 19.790", "Zr 4.854 2.799 22.096"]}}, "notes_on_the_results": {"doubts": ["The clean slab is magnetic in r²SCAN+rVV10 and RPBE, which may be an artefact, and the energies there include whatever of that magnetism the metal quenches."]}, "run_times": ["r²SCAN+rVV10 relaxation of a bulk metal in the DFT code, 2 runs (1 to 2 atoms): 7 to 15 s each on 8 vCPUs (AMD EPYC).", "r²SCAN+rVV10 relaxation of a clean slab (8 atoms): 281 s on 16 vCPUs (AMD EPYC).", "r²SCAN+rVV10 relaxation of whole layers, with the search for lower states, in the DFT code, 8 runs (9 to 11 atoms): 466 to 966 s each on 8 vCPUs (AMD EPYC).", "r²SCAN+rVV10 relaxation of whole layers from a shifted start, with no symmetry, in the DFT code, 4 runs (9 to 11 atoms): 149 to 210 s each on 8 vCPUs (AMD EPYC).", "PBEsol relaxation of a bulk metal in the DFT code, 2 runs (1 to 2 atoms): 5 to 10 s each on 8 vCPUs (AMD EPYC).", "PBEsol relaxation of a clean slab (8 atoms): 15 s on 16 vCPUs (AMD EPYC).", "PBEsol relaxation of whole layers, with the search for lower states, in the DFT code, 4 runs (9 to 11 atoms): 123 to 274 s each on 8 vCPUs (AMD EPYC).", "PBEsol relaxation of whole layers from a shifted start, with no symmetry, in the DFT code, 4 runs (9 to 11 atoms): 60 to 165 s each on 8 vCPUs (AMD EPYC).", "rev-vdW-DF2 relaxation of a bulk metal in the DFT code, 2 runs (1 to 2 atoms): 6 to 14 s each on 8 vCPUs (AMD EPYC).", "rev-vdW-DF2 relaxation of a clean slab (8 atoms): 19 s on 16 vCPUs (AMD EPYC).", "rev-vdW-DF2 relaxation of whole layers, with the search for lower states, in the DFT code, 4 runs (9 to 11 atoms): 170 to 278 s each on 8 vCPUs (AMD EPYC).", "rev-vdW-DF2 relaxation of whole layers from a shifted start, with no symmetry, in the DFT code, 4 runs (9 to 11 atoms): 49 to 120 s each on 8 vCPUs (AMD EPYC).", "RPBE relaxation of a bulk metal in the DFT code, 2 runs (1 to 2 atoms): 6 to 9 s each on 8 vCPUs (AMD EPYC).", "RPBE relaxation of a clean slab (8 atoms): 21 s on 16 vCPUs (AMD EPYC).", "RPBE relaxation of whole layers, with the search for lower states, in the DFT code, 4 runs (9 to 11 atoms): 266 to 372 s each on 8 vCPUs (AMD EPYC).", "RPBE relaxation of whole layers from a shifted start, with no symmetry, in the DFT code, 4 runs (9 to 11 atoms): 151 to 250 s each on 8 vCPUs (AMD EPYC).", "r²SCAN+rVV10 single point of a clean slab, with the search for lower states, in the DFT code (8 atoms): 159 s on 16 vCPUs (AMD EPYC).", "r²SCAN+rVV10 states of a free atom in the DFT code (1 atoms): 222 s on 8 vCPUs (AMD EPYC).", "PBEsol single point of a clean slab, with the search for lower states, in the DFT code (8 atoms): 40 s on 16 vCPUs (AMD EPYC).", "PBEsol states of a free atom in the DFT code (1 atoms): 65 s on 8 vCPUs (AMD EPYC).", "rev-vdW-DF2 single point of a clean slab, with the search for lower states, in the DFT code (8 atoms): 49 s on 16 vCPUs (AMD EPYC).", "rev-vdW-DF2 states of a free atom in the DFT code (1 atoms): 147 s on 8 vCPUs (AMD EPYC).", "RPBE single point of a clean slab, with the search for lower states, in the DFT code (8 atoms): 95 s on 16 vCPUs (AMD EPYC).", "RPBE states of a free atom in the DFT code (1 atoms): 41 s on 8 vCPUs (AMD EPYC)."]}